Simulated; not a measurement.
{"formula": "RaSrMgP2", "space_group": "Cmc2_1", "property": "band gap", "method": {"name": "HSE06, without phonons or spin–orbit coupling, but for the values that name the coupling", "program": "dft", "known_error": "In our tests on 150 semiconductors to which it gave 1 to 4 eV, HSE06 missed the measured gap by 0.3 eV on average, and was up to about 1 eV too narrow in ionic ones."}, "notes": ["The change that spin–orbit coupling makes to the gap is from HSE06 made self-consistent with it.", "Coordinates of k are in the reciprocal axes of the conventional cell.", "The remaining notes are on the crystal's structure and ground state.", "Nearly all the compounds of Ra from which the hull is built are copies of like elements' compounds, so a missing competing phase is likelier than usual."], "structure": {"cell": {"a": 4.465, "b": 17.548, "c": 7.454}, "sites": [["Ra", "4a", 0, 0.2022, 0], ["Sr", "4a", 0, 0.0314, 0.3086], ["Mg", "4a", 0, 0.4101, 0.1555], ["P", "4a", 0, 0.1589, 0.5748], ["P", "4a", 0, 0.4466, 0.5122]], "relaxed_in": "r²SCAN+rVV10", "starting_structure": "a guess, made by putting other elements into another crystal's structure, with its cell estimated from like compounds, by learned potentials and a fit to DFT's volumes"}, "values": {"band_gap_eV": 1.59, "gap_type": "indirect", "valence_top_at": "Γ", "conduction_bottom_at": "zone-boundary point k = (0, 1, 0)", "least_direct_gap_eV": 1.78, "least_direct_gap_at": "zone-boundary point k = (0, 1, 0)", "band_gap_with_spin_orbit_eV": 1.58, "least_direct_gap_with_spin_orbit_eV": 1.78}, "ground_state": {"method": "r²SCAN+rVV10", "program": "dft", "energy_above_hull_meV_per_atom": 0, "band_gap_eV": 1.27, "band_gap_with_spin_orbit_eV": 1.27, "magnetic_order": "none"}, "run_times": {"this_property": ["HSE06 single point with band energies (10 atoms, 48 k-points, bands at 2 k-points): 23 s on 16 vCPUs (Intel Xeon).", "HSE06 single point (10 atoms, 36 k-points): 17 s on 16 vCPUs (Intel Xeon).", "HSE06+SOC single point (10 atoms, 36 k-points): 47 min on 32 vCPUs (Intel Xeon).", "Together these used 25 vCPU-hours."]}}